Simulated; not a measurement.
{"reaction": "IrH(CO)4 + Al(CH3)3 → Ir(CH3)(CO)4 + AlH(CH3)2", "what": "Exchange of ligands in the gas: H on Ir changes places with CH3 on the Al of Al(CH3)3.", "about": "One reaction of two uncharged molecules in the gas. The first is a precursor for atomic layer or chemical vapour deposition, a fragment of one or the product of its earlier exchanges, and the other a co-reactant, etchant, by-product or radical that it may meet. Such reactions run where doses overlap, and are only analogues of those on a surface. The reaction was listed by rule, so the same pair may react faster in another way, and its molecules may never have been made. Each is taken as a monomer, though some, such as BH3 and many of Al's, dimerise. Formulas show which atoms are joined, and no multiple bonds.", "method": {"program": "PySCF 2.15.1, in Gaussian basis sets with density fitting. Elements beyond Kr have scalar-relativistic core potentials, and lighter ones no relativity.", "search": "The learned potential OrbMol-v2 searched each molecule's shapes, conformers and spins. It sought the path from random guesses with the bonds half made, and by drawing the free molecules together, and followed each saddle down on both sides. Isomers of one complex are taken to interconvert freely.", "structures": "The lowest few forms of each molecule and the lowest path's saddles were relaxed in ωB97X-D3(BJ), in def2-TZVP with def2-SVP on C and H. So were that path's intermediates, and the reactants' complex and the deepest one where the potential binds them by over 34 kJ/mol, in one whole spin. That functional also gave the harmonic vibrations (by finite differences), the dipoles, the Mayer bond orders and the Hirshfeld charges, whose free atoms are spherical, spin-restricted Hartree–Fock ones.", "energies": "Single points on those structures in def2-TZVPD, with no counterpoise correction. ωB97M-V is the main method, and each molecule has the spin that is lowest in it. Open shells are unrestricted, and so is a singlet saddle, pair's complex or molecule with a partly filled d shell, where ωB97X-D3(BJ) finds that lower. Those states were tested for stability only in that functional, from which the others start. The d⁰ molecules of Cr, Ru and Os were tested too, unless a doubt says otherwise, but are taken as open shells only where all four functionals prefer that by 8 kJ/mol or more, since exact exchange favours it. Other singlet molecules are restricted and untested. r²SCAN has no exact exchange, and usually puts barriers too low. Spin–orbit coupling is left out, but for the levels of free O, OH and halogen atoms, which are from separate first-order PBE0 runs in our DFT code.", "CCSD(T)": "On restricted Hartree–Fock orbitals with a frozen core, in def2-TZVPP, plus MP2's change on going to def2-QZVPP. It isn't extrapolated to a complete basis. Transition metals' outer s and p shells, and the d shells of Ga to Br and In to I, are correlated in these valence bases with no counterpoise correction, which overbinds their saddles and complexes (by up to 26 kJ/mol, or 39%, in a few tests in MP2).", "thermal_terms": "Ideal gases at 1 bar, of rigid rotors with unscaled harmonic vibrations, each in one conformer. The entropy of modes under about 100 cm⁻¹ is damped by Grimme's formula. All the methods share these terms.", "rates": "Transition-state theory from the free reactants over each saddle, with Eckart's tunnelling. That is in series with their meeting, as hard spheres 5 Å across, and with the products' parting, by detailed balance with such a meeting (or for a single product, with its falling apart at kT/h). They're forward rates, in the limit of high pressure, with any complex in a steady state. An error of 10 kJ/mol changes one eightfold at 300 °C. The shared entropies' error can be tenfold too, and isn't in the spread."}, "known_errors": ["Against measurements on small molecules, ωB97M-V missed three of our five marks. Its reaction enthalpies are off by 7 kJ/mol on average (8%) in 27 cases with no transition metal, which passed, and by 20 (24%) in 14 with one, which missed. Its 16 rates of abstraction are off threefold on average, which passed. Its 12 other rates are off twentyfold, and their changes between like cases by 106%, which missed. The worst are its only two of transition metals: Ti(NMe2)4 with NH3 is ten million times too slow, for no known reason, and Fe(CO)4 with H2, which changes spin, 20,000 times too fast. Its 20 activation energies are off by 7 kJ/mol (42%), which missed. In that order CCSD(T), which lacks that Ti case, is off by 6%, 16%, elevenfold, eightfold and 21%. Four more cases have no calculated rate. Nearly all the rates are of silanes and germanes, and none is of Mo, W, Ru, Rh or Ir, nor of an exchange between centres, a silylation, an addition to an oxo or a transfer of O.", "In 47 random cases with a rate, most of them small, a separate search from other random starts gave one over ten times higher in 1 (2%), by 300,000 times, and over ten times lower in 2.", "DFT refines only the potential's lowest saddle for a stage, unless that fails. "], "molecules": {"IrH(CO)4": {"spin": "singlet", "reacting_bonds": ["Ir–H 1.62 Å, order 0.76"], "charges_e": ["Ir -0.02"], "dipole_D": 0.79, "symmetry_number": 3}, "Al(CH3)3": {"spin": "singlet", "reacting_bonds": ["Al–C 1.96 Å, order 1.05"], "dipole_D": 0.01, "symmetry_number": 6}, "Ir(CH3)(CO)4": {"spin": "singlet", "reacting_bonds": ["Ir–C 2.17 Å, order 0.79"], "charges_e": ["Ir +0.04"], "dipole_D": 0.53, "symmetry_number": 3}, "AlH(CH3)2": {"spin": "singlet", "reacting_bonds": ["Al–H 1.59 Å, order 0.94"], "charges_e": ["Al +0.55"], "dipole_D": 0.75, "symmetry_number": 2}}, "reaction_enthalpy_at_298_K_kJ_mol": {"ωB97M-V": 77.1, "PW6B95-D3(BJ)": 74.1, "PBE0-D3(BJ)": 75.9, "r²SCAN-D4": 75.4, "CCSD(T)": 69.7, "range": "7.4 kJ/mol, 10% of their mean size", "signs": "agree"}, "of_which_zero_point_kJ_mol": 0.5, "reaction_entropy_at_298_K_J_mol_K": -0.9, "ωB97M-V_reaction_free_energy_at_1_bar_kJ_mol": {"100 °C": 77.3, "200 °C": 77.1, "300 °C": 76.9, "400 °C": 76.6}, "paths": [{"whole_spin": "singlet", "tries": 128, "path": "The lowest found. A lower one may exist.", "stages": [{"saddle_between": "the reactants' complex and the products' complex, by descents in DFT", "imaginary_mode_cm-1": "275i", "enthalpy_over_the_free_reactants_at_298_K_kJ_mol": {"ωB97M-V": 181.3, "PW6B95-D3(BJ)": 163.0, "PBE0-D3(BJ)": 173.6, "r²SCAN-D4": 171.1, "range": "18.3 kJ/mol, 11% of their mean size", "signs": "agree"}, "of_which_zero_point_kJ_mol": 0.9, "entropy_at_298_K_J_mol_K": -175.1, "parting": ["Ir–H 2.58 Å, order 0.03", "Al–C 2.10 Å, order 0.79"], "forming": ["Ir–C 2.78 Å, order 0.16", "Al–H 1.67 Å, order 0.68"], "charge_on_the_first_reactants_atoms_e": 0.38, "structure_Å": "Ir 0.00 0.00 0.00; C -1.70 -0.83 -0.41; O -2.70 -1.28 -0.71; C 1.49 1.05 -0.67; O 2.33 1.64 -1.17; C 0.91 -1.66 -0.44; O 1.44 -2.64 -0.68; C -0.95 1.63 0.55; O -1.46 2.60 0.82; H -1.44 0.20 2.13; Al -0.26 -0.75 2.85; C 1.69 -0.32 2.18; H 2.01 -0.88 3.08; H 2.35 -0.70 1.39; H 1.96 0.73 2.37; C -0.15 -0.09 4.71; H -1.11 -0.18 5.24; H 0.14 0.98 4.75; H 0.60 -0.65 5.29; C -0.67 -2.67 2.57; H -1.58 -2.97 3.12; H -0.83 -2.97 1.52; H 0.15 -3.31 2.95"}]}], "rates": {"°C": [100, 200, 300, 400], "log10_rate_constant_cm3_per_molecule_and_s": {"ωB97M-V": [-40.9, -35.4, -31.8, -29.2], "PW6B95-D3(BJ)": [-38.4, -33.4, -30.1, -27.7], "PBE0-D3(BJ)": [-39.9, -34.6, -31.1, -28.6], "r²SCAN-D4": [-39.5, -34.3, -30.8, -28.4], "range": [2.5, 2.0, 1.7, 1.5]}, "ωB97M-V_log10_chance_per_collision": [-31.4, -25.9, -22.3, -19.8], "ωB97M-V_limited_at_300_°C_by": "a saddle", "ωB97M-V_tunnelling_factor_at_the_highest_saddle": [1.0, 1.0, 1.0, 1.0]}, "run_times": ["search over shapes, conformers and spins, with the learned potential OrbMol-v2, 4 runs (10 to 13 atoms): 15 to 48 s each on 4 vCPUs (AMD EPYC).", "ωB97X-D3(BJ) relaxations and vibrations, and single points in four functionals, in PySCF, 2 runs (10 to 13 atoms): 663 to 809 s each on 8 vCPUs (AMD EPYC).", "ωB97X-D3(BJ) relaxations and vibrations, and single points in four functionals, in PySCF, 2 runs (10 to 13 atoms): 106 to 320 s each on 4 vCPUs (AMD EPYC).", "search for a reaction's path, with the learned potential OrbMol-v2, 2 runs (23 atoms): 804 to 1,352 s each on 16 vCPUs (AMD EPYC).", "ωB97X-D3(BJ) saddle search and vibrations, and single points in four functionals, in PySCF (23 atoms): 6,240 s on 16 vCPUs (Intel Xeon).", "CCSD(T) in a triple-zeta basis, and MP2 in that and a quadruple-zeta one, in PySCF (10 atoms): 3,558 s on 16 vCPUs (AMD EPYC).", "CCSD(T) in a triple-zeta basis, and MP2 in that and a quadruple-zeta one, in PySCF (13 atoms): 398 s on 8 vCPUs (AMD EPYC).", "CCSD(T) in a triple-zeta basis, and MP2 in that and a quadruple-zeta one, in PySCF (13 atoms): 3,806 s on 32 vCPUs (AMD EPYC).", "CCSD(T) in a triple-zeta basis, and MP2 in that and a quadruple-zeta one, in PySCF (10 atoms): 158 s on 4 vCPUs (AMD EPYC)."]}